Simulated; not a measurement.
{"formula": "K3MoN3", "space_group": "Cmcm", "property": "elastic stiffness", "method": {"name": "r²SCAN, from the stresses under strains of about 1% with the atoms relaxed, at 0 K", "program": "dft", "known_error": "In our tests of r²SCAN on semiconductors and insulators without moments, the bulk modulus was typically 6% from the measured one (167 crystals), and the shear modulus 4%, mostly too high (57)."}, "notes": ["The constants are the independent ones, in Voigt's notation, with x along a and y in the plane of a and b.", "The first three moduli are a polycrystal's, as Hill's means of Reuss's and Voigt's bounds, and they give the sound speeds and the Debye temperature. The hydrostatic bulk modulus is a single crystal's, in the limit of zero pressure. The minimum conductivity is Cahill's estimate of what vibrations alone would carry in the same solid fully disordered, at high temperature, and isn't the crystal's.", "An elastically stable crystal can still have unstable vibrations.", "The remaining notes are on the crystal's structure and ground state.", "The gap in r²SCAN is typically 20 to 30% too narrow, by our tests."], "values": {"bulk_modulus_GPa": 52.8, "shear_modulus_GPa": 27.4, "young_modulus_GPa": 70.1, "poisson_ratio": 0.28, "elastically_stable": true, "elastic_constants_GPa": {"C11": 92.8, "C12": 22.7, "C13": 31.2, "C22": 94.9, "C23": 39.7, "C33": 103, "C44": 35.5, "C55": 23.2, "C66": 17.9}, "density_g_per_cm3": 3.07, "hydrostatic_bulk_modulus_GPa": 52.4, "bulk_modulus_bounds_GPa": [52.4, 53.1], "shear_modulus_bounds_GPa": [26.4, 28.4], "universal_anisotropy_index": 0.4, "bulk_over_shear_modulus": 1.92, "young_moduli_along_x_y_z_GPa": [81.9, 78.2, 80.8], "linear_compressibilities_along_x_y_z_per_TPa": [7.5, 6.71, 4.86], "longitudinal_sound_speed_km_per_s": 5.39, "transverse_sound_speed_km_per_s": 2.99, "mean_sound_speed_km_per_s": 3.33, "debye_temperature_K": 367, "minimum_lattice_thermal_conductivity_W_per_m_K": 0.87}, "structure": {"cell": {"a": 12.079, "b": 7.074, "c": 6.46}, "sites": [["K", "4c", 0, 0.3587, 0.25], ["K", "8e", 0.2346, 0, 0], ["Mo", "4c", 0, 0.8473, 0.25], ["N", "4a", 0, 0, 0], ["N", "8g", 0.1228, 0.7014, 0.25]], "relaxed_in": "r²SCAN", "starting_structure": "a guess, made by putting other elements into another crystal's structure, and relaxing or resizing it with learned potentials"}, "ground_state": {"method": "r²SCAN", "program": "dft", "energy_above_hull_meV_per_atom": 0, "magnetic_order": "none"}, "run_times": {"this_property": ["r²SCAN relaxation in a fixed cell for the elastic constants, 7 runs (14 atoms, 72 k-points): from 7 s (4 steps) to 46 s (5 steps) on 16 vCPUs (Intel Xeon), summing to 2.1 min."]}}